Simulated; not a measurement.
{"material": "P4/nmm Ba₂OTe(001) on I-4 ZnAl₂Se₄(100)", "family": "junctions of semiconductors and insulators", "design": {"substrate": "ZnAl2Se4", "film": "Ba2OTe", "fit": 1}, "method": "One abrupt interface between two stoichiometric slabs in vacuum, at 0 K, with the film strained to the substrate. Indices are on the axes of each space group's standard setting. Each crystal was relaxed beforehand in r²SCAN+rVV10 in VASP. The learned potential PET-MAD ranked its faces and endings, and with D3 chose the arrangement, and but for magnetic metals and some other magnets set the film's thinning and inner displacements and each slab's far face, which DFT holds as they are. r²SCAN+rVV10 in our DFT code (PAW, 480 eV, dipole correction) relaxed up to 6 Å on each side of the interface, and the same atoms of each slab alone, for up to three pairs of endings. The values are those of the pair with the highest work of separation less the cost of its two cuts, which is the potential's less what the bare slabs gain in DFT. Band edges are those of the unstrained bulk crystals in HSE06, plus any spin–orbit shift from r²SCAN in VASP, lined up by the atoms' potentials in each slab's middle, and followed to the interface along any field there.", "check_against_measurements": {"summary": "The valence offsets were compared with published measurements on 103 pairs, whatever face was measured, and the conduction offsets on 40, many of them derived from measured gaps. They were 0.91 and 0.93 eV off (root mean square). Half of the valence offsets were within 0.38 eV, but 19 missed by over 1 eV, and the worst by 3.9 eV. Sorted afterwards, those with a face that is said to be made neutral by a partly filled plane, or with a warning of a field, did no better than predicting no change, and those with a gap of over 6 eV were about 1.2 eV off. The work and the dipole are unchecked. About a fifth of the library was added after this comparison: most of its magnets, ordered alloys and semimetals, every crystal of over 24 atoms, and those with Pr, Nd or a noble gas.", "properties": {"valence offset": {"bar": "missed, with a mean error in a change of 0.92 eV, against a bar of 0.35 and 1.76 for predicting no change", "least_change_taken_as_resolved": "0.95 eV"}, "conduction offset": {"bar": "missed, with a mean error in a change of 0.70 eV, against a bar of 0.35 and 1.42 for predicting no change", "least_change_taken_as_resolved": "0.95 eV"}}}, "known_limit": "Our DFT code often warns that a k-mesh, which is shifted off Γ, lacks the crystal's symmetry. For 107 bulk crystals with that warning, the HSE06 gaps were within 0.1 eV of VASP's. Its effect on the slabs is untested.", "warnings": ["Nothing tests how far the two crystals would react in time, or whether this interface could be grown. Other faces, endings or oxygen contents can give very different values."], "caution": "Some of these results are doubtful; see the notes after them.", "substrate": {"formula": "ZnAl2Se4", "space_group": "I-4", "lattice_lengths_A": [5.543, 5.543, 10.852], "face": "(100)", "cells_in_the_ending": 1, "outer_planes_before_relaxing": "Se₂, ZnAl₂ at 1.5 Å, Se₄ at 2.8 Å (the cut goes through a plane of Se₄, and leaves it partly filled, with Se₂)", "on_the_relaxed_bare_face": "each element's outermost atom lies at a depth of 0.0 Å for Se, 1.3 Å for Al and 1.8 Å for Zn", "hse06_gap_eV": 3.23, "r2scan_rvv10_gap_without_spin_orbit_coupling_eV": 2.89, "spin_orbit_coupling_included": true, "bare_ionisation_energy_eV": 7.28, "bare_electron_affinity_eV": 4.05}, "film": {"formula": "Ba2OTe", "space_group": "P4/nmm", "lattice_lengths_A": [5.042, 5.042, 9.982], "face": "(001)", "cells_in_the_ending": 1, "outer_planes_before_relaxing": "Ba, Te at 0.4 Å, O at 2.4 Å", "on_the_relaxed_bare_face": "each element's outermost atom lies at a depth of 0.0 Å for Ba, 0.4 Å for Te and 2.4 Å for O", "note": "The lattice lengths are the unstrained crystal's, and the bare levels the strained film's.", "hse06_gap_eV": 2.42, "r2scan_rvv10_gap_without_spin_orbit_coupling_eV": 2.1, "spin_orbit_coupling_included": true, "bare_ionisation_energy_eV": 4.21, "bare_electron_affinity_eV": 1.8}, "fit": "5 cells of Ba₂OTe(001) on 2 of ZnAl₂Se₄(100), with [2-10] along [001], in 120.3 Å² and 178 atoms; the film is strained by −1.7% and −3.7% in the plane and +1.2% along its normal", "values": {"valence_offset_eV": 2.82, "conduction_offset_eV": 2.0, "work_of_separation_J_per_m2": 0.21, "shortest_distance_across_A": 3.4, "interface_dipole_eV": -0.25, "alignment": "staggered (type II), with the lower conduction edge in ZnAl₂Se₄ and the higher valence edge in Ba₂OTe"}, "standard_errors": {}, "definitions": {"valence_offset_eV": "The film's valence edge less the substrate's.", "conduction_offset_eV": "The film's conduction edge less the substrate's.", "work_of_separation_J_per_m2": "The energy to part the interface into two relaxed slabs, with the film still strained.", "shortest_distance_across_A": "The shortest distance between an atom of the substrate and one of the film.", "interface_dipole_eV": "How far joining raises the film's levels against the substrate's, from where a common vacuum level puts them."}, "search": ["the learned potential PET-MAD, with D3's dispersion, relaxed 32 placings, and has a work of separation of 0.35 J/m² for this one", "ZnAl₂Se₄ ends, before relaxing and in one cell of its face, in Se₂, ZnAl₂ at 1.5 Å, Se₄ at 2.8 Å (the cut goes through a plane of Se₄, and leaves it partly filled, with Se₂)", "Ba₂OTe ends, before relaxing and in one cell of its face, in Ba, Te at 0.4 Å, O at 2.4 Å"], "other_endings": [], "bonding": "shortest distance across 3.40 Å (Ba–Se, the film's atom first); contacts within 1.17 times their covalent radii and 0.7 Å of both atoms' shortest: Ba–Se 3.3 per nm² at 3.40–3.68 Å", "structure": {"cell_A": [[0.0, 10.852, 0.0], [-11.086, 0.0, 0.0], [0.0, 0.0, 53.76]], "symbols": "Se Se Zn Al Al Se Se Se Se Zn Al Al Se Se Se Se Zn Al Al Se Se Se Se Zn Al Al Se Se Se Se Zn Al Al Se Se Se Se Zn Al Al Se Se Se Se Zn Al Al Se Se Se Se Zn Al Al Se Se Se Se Zn Al Al Se Se Se Se Zn Al Al Se Se Se Se Zn Al Al Se Se Se Se Zn Al Al Se Se Se Se Zn Al Al Se Se Se Se Zn Al Al Se Se Ba Te O Ba Ba O Te Ba Ba Te O Ba Ba O Te Ba Ba Te O Ba Ba O Te Ba Ba Te O Ba Ba O Te Ba Ba Te O Ba Ba O Te Ba Ba Te O Ba Ba O Te Ba Ba Te O Ba Ba O Te Ba Ba Te O Ba Ba O Te Ba Ba Te O Ba Ba O Te Ba Ba Te O Ba Ba O Te Ba", "substrate_atoms": 98, "positions_from_the_learned_potential_A": [[-4.08, 1.28, 7.04], [-1.43, 4.14, 7.15], [-5.19, 0.46, 8.87], [-5.91, 4.98, 8.97], [-2.8, 2.65, 8.38], [-1.41, 6.88, 9.93], [-4.09, 9.42, 9.98], [-4.13, 3.95, 10.05], [-1.45, 1.47, 10.08], [-2.78, 5.45, 11.43], [-2.76, 10.84, 11.4], [-5.53, 8.15, 11.41], [-4.17, 1.41, 12.73], [-1.31, 3.99, 12.78], [-1.46, 9.42, 12.81], [-4.14, 6.86, 12.87], [-5.54, 0.0, 14.18], [-0.0, 5.43, 14.18], [-2.77, 2.71, 14.18], [-1.4, 6.86, 15.49], [-4.08, 9.42, 15.55], [-4.23, 3.99, 15.58], [-1.37, 1.43, 15.64], [-2.77, 5.43, 16.95], [-2.77, 0.0, 16.95], [-5.54, 8.14, 16.95], [-4.17, 1.43, 18.26], [-1.31, 3.99, 18.32], [-1.46, 9.42, 18.36], [-4.14, 6.86, 18.41], [-5.54, 0.0, 19.72], [-5.54, 5.43, 19.72], [-2.77, 2.71, 19.72], [-1.4, 6.88, 21.05], [-4.09, 9.41, 21.12], [-4.23, 4.0, 21.15], [-1.37, 1.42, 21.21], [-2.79, 5.48, 22.45], [-2.76, 10.83, 22.5], [-5.55, 8.14, 22.51], [-4.04, 1.45, 23.9], [-1.46, 4.0, 23.92], [-1.47, 9.41, 23.97], [-4.14, 6.88, 24.04], [-5.87, 0.38, 24.95], [-5.22, 4.97, 24.9], [-2.73, 2.66, 25.57], [-4.26, 4.03, 26.77], [-1.29, 1.4, 26.89], [-9.62, 1.28, 7.04], [-6.97, 4.14, 7.15], [-10.74, 0.46, 8.87], [-0.37, 4.98, 8.97], [-8.35, 2.65, 8.38], [-6.95, 6.88, 9.93], [-9.63, 9.42, 9.98], [-9.67, 3.95, 10.05], [-6.99, 1.47, 10.08], [-8.33, 5.45, 11.43], [-8.3, 10.84, 11.4], [-11.08, 8.15, 11.41], [-9.71, 1.41, 12.73], [-6.85, 3.99, 12.78], [-7.0, 9.42, 12.81], [-9.68, 6.86, 12.87], [0.0, 0.0, 14.18], [-5.54, 5.43, 14.18], [-8.31, 2.71, 14.18], [-6.95, 6.86, 15.49], [-9.63, 9.42, 15.55], [-9.77, 3.99, 15.58], [-6.91, 1.43, 15.64], [-8.31, 5.43, 16.95], [-8.31, 0.0, 16.95], [0.0, 8.14, 16.95], [-9.72, 1.43, 18.26], [-6.85, 3.99, 18.32], [-7.0, 9.42, 18.36], [-9.68, 6.86, 18.41], [0.0, 0.0, 19.72], [0.0, 5.43, 19.72], [-8.31, 2.71, 19.72], [-6.93, 6.89, 21.03], [-9.64, 9.4, 21.09], [-9.78, 4.01, 21.15], [-6.91, 1.41, 21.2], [-8.32, 5.48, 22.43], [-8.33, 10.82, 22.47], [-0.02, 8.17, 22.51], [-9.67, 1.49, 23.75], [-6.95, 3.93, 23.78], [-7.03, 9.38, 23.93], [-9.66, 6.92, 23.99], [-0.31, 0.43, 25.01], [-10.72, 5.03, 24.89], [-8.29, 2.64, 25.39], [-9.51, 4.24, 26.65], [-7.17, 1.12, 26.72], [-7.41, 4.9, 46.72], [-6.3, 1.65, 46.37], [-7.4, 4.9, 44.33], [-5.18, 3.81, 43.4], [-8.5, 2.73, 43.36], [-6.29, 1.64, 42.46], [-7.4, 4.9, 40.38], [-6.28, 1.64, 40.01], [-7.4, 4.9, 36.69], [-6.29, 1.64, 36.31], [-7.4, 4.9, 34.23], [-5.17, 3.81, 33.3], [-8.5, 2.72, 33.24], [-6.27, 1.64, 32.38], [-7.38, 4.91, 30.39], [-6.24, 1.68, 29.9], [-0.75, 7.07, 46.72], [-10.73, 3.82, 46.37], [-0.75, 7.07, 44.33], [-9.61, 5.98, 43.4], [-1.85, 4.9, 43.36], [-10.72, 3.81, 42.46], [-0.74, 7.07, 40.38], [-10.72, 3.81, 40.01], [-0.75, 7.07, 36.69], [-10.72, 3.81, 36.31], [-0.74, 7.07, 34.23], [-9.61, 5.97, 33.26], [-1.84, 4.89, 33.25], [-10.72, 3.81, 32.35], [-0.72, 7.05, 30.31], [-10.75, 3.74, 29.87], [-9.62, 0.56, 46.72], [-8.52, 8.16, 46.37], [-9.62, 0.56, 44.33], [-7.39, 10.32, 43.4], [-10.72, 9.24, 43.36], [-8.51, 8.15, 42.46], [-9.61, 0.55, 40.38], [-8.5, 8.15, 40.01], [-9.61, 0.55, 36.69], [-8.51, 8.15, 36.31], [-9.61, 0.55, 34.23], [-7.4, 10.33, 33.28], [-10.71, 9.23, 33.23], [-8.49, 8.15, 32.32], [-9.6, 0.54, 30.41], [-8.48, 8.16, 29.89], [-2.97, 2.73, 46.72], [-1.86, 10.33, 46.37], [-2.97, 2.73, 44.33], [-0.74, 1.64, 43.4], [-4.07, 0.56, 43.36], [-1.85, 10.32, 42.46], [-2.96, 2.72, 40.38], [-1.85, 10.32, 40.01], [-2.96, 2.72, 36.69], [-1.86, 10.32, 36.31], [-2.96, 2.73, 34.23], [-0.74, 1.63, 33.29], [-4.06, 0.55, 33.25], [-1.84, 10.31, 32.34], [-2.96, 2.72, 30.46], [-1.84, 10.33, 29.88], [-5.19, 9.24, 46.72], [-4.08, 5.99, 46.37], [-5.18, 9.24, 44.33], [-2.96, 8.15, 43.4], [-6.28, 7.07, 43.36], [-4.07, 5.98, 42.46], [-5.18, 9.24, 40.38], [-4.07, 5.98, 40.01], [-5.18, 9.24, 36.69], [-4.07, 5.98, 36.31], [-5.18, 9.24, 34.23], [-2.96, 8.15, 33.28], [-6.28, 7.06, 33.24], [-4.06, 5.99, 32.34], [-5.16, 9.24, 30.34], [-4.05, 5.97, 29.9]], "relaxed_positions_A": [[-4.08, 1.28, 7.04], [-1.43, 4.14, 7.15], [-5.19, 0.46, 8.87], [-5.91, 4.98, 8.97], [-2.8, 2.65, 8.38], [-1.41, 6.88, 9.93], [-4.09, 9.42, 9.98], [-4.13, 3.95, 10.05], [-1.45, 1.47, 10.08], [-2.78, 5.45, 11.43], [-2.76, 10.84, 11.4], [-5.53, 8.15, 11.41], [-4.17, 1.41, 12.73], [-1.31, 3.99, 12.78], [-1.46, 9.42, 12.81], [-4.14, 6.86, 12.87], [-5.54, 0.0, 14.18], [0.0, 5.43, 14.18], [-2.77, 2.71, 14.18], [-1.4, 6.86, 15.49], [-4.08, 9.42, 15.55], [-4.23, 3.99, 15.58], [-1.37, 1.43, 15.64], [-2.77, 5.43, 16.95], [-2.77, 0.0, 16.95], [-5.54, 8.14, 16.95], [-4.17, 1.43, 18.26], [-1.31, 3.99, 18.32], [-1.46, 9.42, 18.36], [-4.14, 6.86, 18.41], [-5.54, 0.0, 19.72], [-5.54, 5.43, 19.72], [-2.77, 2.71, 19.72], [-1.41, 6.88, 21.03], [-4.09, 9.42, 21.11], [-4.22, 4.01, 21.14], [-1.38, 1.42, 21.19], [-2.77, 5.48, 22.49], [-2.78, 10.83, 22.52], [-5.55, 8.14, 22.51], [-4.04, 1.47, 23.9], [-1.46, 4.0, 23.95], [-1.45, 9.42, 23.96], [-4.16, 6.87, 24.02], [-5.86, 0.43, 25.0], [-5.21, 4.94, 24.94], [-2.73, 2.66, 25.62], [-4.28, 4.0, 26.82], [-1.27, 1.42, 26.92], [-9.62, 1.28, 7.04], [-6.97, 4.14, 7.15], [-10.74, 0.46, 8.87], [-0.37, 4.98, 8.97], [-8.35, 2.65, 8.38], [-6.95, 6.88, 9.93], [-9.63, 9.42, 9.98], [-9.67, 3.95, 10.05], [-6.99, 1.47, 10.08], [-8.33, 5.45, 11.43], [-8.3, 10.84, 11.4], [-11.08, 8.15, 11.41], [-9.71, 1.41, 12.73], [-6.85, 3.99, 12.78], [-7.0, 9.42, 12.81], [-9.68, 6.86, 12.87], [0.0, 0.0, 14.18], [-5.54, 5.43, 14.18], [-8.31, 2.71, 14.18], [-6.95, 6.86, 15.49], [-9.63, 9.42, 15.55], [-9.77, 3.99, 15.58], [-6.91, 1.43, 15.64], [-8.31, 5.43, 16.95], [-8.31, 0.0, 16.95], [0.0, 8.14, 16.95], [-9.72, 1.43, 18.26], [-6.85, 3.99, 18.32], [-7.0, 9.42, 18.36], [-9.68, 6.86, 18.41], [0.0, 0.0, 19.72], [0.0, 5.43, 19.72], [-8.31, 2.71, 19.72], [-6.94, 6.88, 21.02], [-9.64, 9.4, 21.08], [-9.77, 4.01, 21.13], [-6.91, 1.41, 21.18], [-8.3, 5.48, 22.47], [-8.34, 10.83, 22.49], [-0.02, 8.16, 22.5], [-9.68, 1.51, 23.73], [-6.94, 3.92, 23.78], [-7.01, 9.4, 23.91], [-9.67, 6.91, 23.97], [-0.3, 0.47, 25.04], [-10.72, 5.02, 24.95], [-8.3, 2.64, 25.43], [-9.44, 4.3, 26.69], [-7.25, 1.06, 26.74], [-7.4, 4.9, 46.68], [-6.29, 1.64, 46.33], [-7.39, 4.9, 44.29], [-5.17, 3.81, 43.36], [-8.49, 2.72, 43.32], [-6.28, 1.64, 42.42], [-7.39, 4.89, 40.34], [-6.28, 1.64, 39.97], [-7.39, 4.89, 36.65], [-6.28, 1.64, 36.27], [-7.39, 4.89, 34.19], [-5.17, 3.82, 33.29], [-8.5, 2.72, 33.23], [-6.27, 1.64, 32.35], [-7.39, 4.9, 30.25], [-6.25, 1.67, 29.92], [-0.75, 7.07, 46.68], [-10.72, 3.81, 46.33], [-0.74, 7.07, 44.29], [-9.6, 5.98, 43.36], [-1.84, 4.89, 43.32], [-10.71, 3.81, 42.42], [-0.74, 7.06, 40.34], [-10.71, 3.81, 39.97], [-0.74, 7.06, 36.65], [-10.72, 3.81, 36.27], [-0.74, 7.06, 34.19], [-9.6, 5.98, 33.27], [-1.84, 4.89, 33.23], [-10.72, 3.81, 32.32], [-0.72, 7.05, 30.19], [-10.74, 3.76, 29.9], [-9.61, 0.56, 46.68], [-8.51, 8.16, 46.33], [-9.61, 0.56, 44.29], [-7.39, 10.32, 43.36], [-10.71, 9.24, 43.32], [-8.5, 8.15, 42.42], [-9.6, 0.55, 40.34], [-8.49, 8.15, 39.97], [-9.61, 0.55, 36.65], [-8.5, 8.15, 36.27], [-9.6, 0.55, 34.19], [-7.39, 10.32, 33.28], [-10.71, 9.23, 33.22], [-8.49, 8.14, 32.28], [-9.59, 0.54, 30.3], [-8.49, 8.16, 29.89], [-2.96, 2.73, 46.68], [-1.86, 10.33, 46.33], [-2.96, 2.73, 44.29], [-0.74, 1.64, 43.36], [-4.06, 0.55, 43.32], [-1.85, 10.32, 42.42], [-2.95, 2.72, 40.34], [-1.84, 10.32, 39.97], [-2.95, 2.72, 36.65], [-1.85, 10.32, 36.27], [-2.95, 2.72, 34.19], [-0.73, 1.63, 33.28], [-4.06, 0.55, 33.24], [-1.84, 10.31, 32.3], [-2.96, 2.73, 30.32], [-1.84, 10.31, 29.89], [-5.18, 9.24, 46.68], [-4.07, 5.98, 46.33], [-5.18, 9.24, 44.29], [-2.95, 8.15, 43.36], [-6.27, 7.07, 43.32], [-4.06, 5.98, 42.42], [-5.17, 9.23, 40.34], [-4.06, 5.98, 39.97], [-5.17, 9.23, 36.65], [-4.07, 5.98, 36.27], [-5.17, 9.23, 34.19], [-2.95, 8.15, 33.28], [-6.28, 7.07, 33.22], [-4.06, 5.99, 32.3], [-5.17, 9.24, 30.23], [-4.06, 5.99, 29.9]], "largest_force_eV_per_A": 0.024}, "notes_on_the_results": {"warnings": ["ZnAl₂Se₄'s bare levels, and so the dipole, are those of its partly filled plane, and may be far from a real surface's. So may the line-up, where the crystals hardly bond."]}, "run_times": ["structure search with the learned potential PET-MAD and D3 (178 atoms): 253 s on 16 vCPUs (AMD EPYC).", "r²SCAN+rVV10 potentials and edges of a bulk crystal in our DFT code, 2 runs (7 to 8 atoms): 6 to 7 s each on 16 vCPUs (AMD EPYC).", "HSE06 band edges of a bulk crystal in our DFT code, 2 runs (7 to 8 atoms): 8 to 12 s each on 16 vCPUs (AMD EPYC).", "r²SCAN+rVV10 relaxation of a slab in our DFT code, 3 runs (80 to 178 atoms): 70 to 838 s each on 16 vCPUs (Intel Xeon).", "r²SCAN+rVV10 single point of a slab in our DFT code, 3 runs (80 to 178 atoms): 48 to 391 s each on 16 vCPUs (Intel Xeon)."]}